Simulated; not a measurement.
{"formula": "Sr2BN2H", "space_group": "Pnma", "property": "orbital make-up of the electronic states", "method": {"name": "r²SCAN, with Löwdin's projections of the states", "program": "our DFT code", "known_error": "In our tests on 61 crystals, our DFT code and VASP agreed within 0.05 eV on a centre and 1 point on a share nine times in ten, but another choice of orbitals often changes a share by 10 to 60% of itself, and typically moves a centre by 0.1 eV, or by 0.3 for an early metal's d and 0.7 for a metal's p."}, "notes": ["Our DFT code projects the states on free atoms' orbitals, made orthogonal by Löwdin's method, and our own script averages over energy, so counts and shares are approximate.", "A shell's centre is the mean energy of the middle 80% of its filled states, over all its element's atoms, and its marks are the means around their 10% and 90% points. Its count includes its share of the bonds, so a formally empty shell has one too.", "What a shell has below the lowest energy that is counted, as in the 2s bands of N, O and F, is left out, so its count can be short.", "Energies are from the valence-band top, and states are counted down to −12 eV. A shell may have gaps between its marks, so its centre is a mean and needn't be a level. Weight in a distant band can pull a mark far out, and the centre too.", "The shares of the highest filled and the lowest empty state are means over any states that are degenerate with them. Those within 0.3 eV can differ, since a flatter band nearby can outweigh that state.", "The rest of the states lies in shells that aren't named, such as most elements' outer s, or in no orbital, as between the atoms. Most metals' empty p shells aren't projected on, so their neighbours' counts and shares take in part of that weight.", "The empty d shell of Sr is projected on for the shares, and not for the counts.", "The d shell of Sr is wide enough to take in part of the neighbours' states, so its weight in the filled states can be too high.", "The remaining notes are on the crystal's structure and ground state.", "The gap in r²SCAN is typically 20 to 30% too narrow, by our tests."], "values": {"filled_shells": {"B 2p": {"electrons_per_atom": 1.6, "centre_eV": -2.96, "lower_mark_eV": -3.5, "upper_mark_eV": -2.4}, "N 2p": {"electrons_per_atom": 4.4, "centre_eV": -2.12, "lower_mark_eV": -3.9, "upper_mark_eV": -0.4}, "H 1s": {"electrons_per_atom": 1.6, "centre_eV": -1.74, "lower_mark_eV": -2.7, "upper_mark_eV": -1.2}}, "shares_within_0.3_eV_of_the_valence_band_top_percent": {"N 2p": 87, "Sr 4d": 7, "H 1s": 3, "the rest": 3}, "shares_within_0.3_eV_of_the_conduction_band_bottom_percent": {"Sr 4d": 76, "N 2p": 7, "B 2p": 6, "the rest": 10}, "shares_of_the_highest_filled_state_percent": {"N 2p": 94, "Sr 4d": 4, "the rest": 2}, "shares_of_the_lowest_empty_state_percent": {"Sr 4d": 74, "B 2p": 10, "N 2p": 10, "the rest": 6}}, "structure": {"cell": {"a": 9.897, "b": 3.913, "c": 10.193}, "sites": [["Sr", "4c", 0.0275, 0.25, 0.1609], ["Sr", "4c", 0.1784, 0.25, 0.5176], ["B", "4c", 0.2272, 0.25, 0.8262], ["N", "4c", 0.1458, 0.25, 0.9323], ["N", "4c", 0.3165, 0.25, 0.7287], ["H", "4c", 0.4535, 0.25, 0.0999]], "relaxed_in": "r²SCAN", "starting_structure": "a guess, made by putting other elements into another crystal's structure, and relaxing or resizing it with learned potentials"}, "ground_state": {"method": "r²SCAN", "program": "our DFT code", "energy_above_hull_meV_per_atom": 0, "magnetic_order": "none"}, "run_times": {"this_property": ["Our DFT code, r²SCAN single point with density of states, 2 runs (24 atoms, 63 k-points, 504-point k-mesh for the density of states): 61 to 81 s each on 16 vCPUs (Intel Xeon).", "Of these, the runs added for the analysis of the shells (methods run: r²SCAN) used 22 vCPU-minutes.", "Of these, the runs added for the analysis of the band edges (methods run: r²SCAN) used 16 vCPU-minutes.", "A calculation may also rest on runs that weren't added for it."]}}